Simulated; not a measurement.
{"property": "nucleation of a metal on a surface: a small cluster, flat against heaped", "metal": "In", "atoms": 5, "substrate": "bare RuO₂(110)", "series": ["In clusters on bare RuO₂(110), by the number of atoms", "Clusters of 5 atoms on bare RuO₂(110), by the metal", "Clusters of 5 In atoms, by the substrate"], "slab": "The slab was cut from the bulk crystal, with 3 trilayers. The lowest is held at the bulk's places. Its cell has 108 atoms. This slab's lowest state is magnetic in r²SCAN+rVV10, and more weakly so in RPBE, which wasn't checked against a measurement.", "method": "Plane-wave PAW DFT, with a dipole correction, a 3×3 k-mesh and 0.15 eV of Gaussian smearing, from which the energies are extrapolated to none. PBEsol (cutoff 510 eV) chose the structures. r²SCAN+rVV10 (570 eV) and RPBE (510 eV) relaxed those again wherever they give a value, with no wider search. All are on r²SCAN+rVV10's lattice. In the DFT code each final energy had a search for lower electronic states with collinear spins, which doesn't try every magnetic order. There is no spin–orbit, zero-point or thermal term, and no vibrations were calculated. The free atom is in each method's lowest state, which needn't be the real atom's.", "search": "The learned potentials PET-MAD-S v1.6.0 and PET-OMat-S v1.0.0 (with D3) and a third one relaxed 530 random, grown and altered starts, and any that split or came within 4.3 Å of its periodic image was dropped. PBEsol at 450 eV on a 2×2 k-mesh shifted off Γ began to relax 22 of their low structures, and went on with 7, of which 3 had the full settings. A potential also chose some of the relaxations' steps, but every structure here ends on DFT's own forces (at most 0.06 eV/Å, or 0.08 in the other relaxed methods).", "definitions": "A cluster is heaped if an atom sits on top of others, or stands over 1.2 Å above one and clearly further from the slab, so an upright one counts. Any other is called flat, and can be tilted, puckered or even three-dimensional. Either may be a saddle. One under which a bond of the slab has parted counts apart, as reacted. Reactions, alloying and defects weren't searched for. But for their difference, the energies are of the lower of flat and heaped, and a positive binding is a gain.", "known_errors": "This method missed our own marks against measurements. In r²SCAN+rVV10, dimers' binding on metals had a median error of 47% (0.09 eV; always guessing the measured median gives 34%), too strong in 6 of 14, with the right sign in 10 of 11 changes over 0.1 eV. Lone atoms' binding, nearly all on metals, had a median error of 26% (0.53 eV; always guessing the measured median gives 15%), too strong in 21 of 26, with the right sign in 48 of 62 changes over 0.1 eV. Whether the flat cluster of six is the lower gave the observed wetting in 50 of 59 pairs, and wrongly said 'wets' in 9 and 'does not wet' in 0, while guessing that metals alone are wetted gets 50. No nitride, silica or passivated face was among these. A search of twice the effort from another seed, on 25 random pairs of this sort, ended over 0.1 eV lower for 8 of 129 structures and as much higher for 1 (by at most 1.2 eV, or 11% of that one's binding against free atoms). It found 6 forms that the first hadn't, and missed 3. With a denser mesh (and a metal one layer thicker) or a wider sheet, the binding per atom of 12 clusters of four against free atoms moved by at most 0.09 eV (2%). Heaped less flat moved by at most 0.11 eV (10% of its mean size), but for one case whose new search missed the lowest heap, by 2.0 eV.", "doubts": ["Some of these results are doubtful; see the notes after them."], "energies_eV": {"heaped less flat, for the whole cluster (positive if flat is lower)": {"PBEsol": 0.59}, "binding per atom, against lone adatoms": {"PBEsol": -0.03, "r²SCAN+rVV10": -0.15}, "binding of the last atom, against a lone adatom": {"PBEsol": -0.07, "r²SCAN+rVV10": -0.07}, "binding per atom, against free atoms": {"PBEsol": 3.06, "r²SCAN+rVV10": 3.15}, "binding against two clusters, of 3 and 2 atoms": {"PBEsol": -0.11}}, "agreement_on_the_sign": {"binding per atom, against lone adatoms": "too close to tell, as a value is within 0.04 eV of zero"}, "changes_of_form": ["In RPBE the flat cluster fell apart.", "In r²SCAN+rVV10 the heaped cluster fell apart."], "structures_in_PBEsol": {"surface_cell_ang": [[11.25, 0.0], [-4.16, 10.45]], "flat": {"shape": "planar", "raised_atoms": 0, "distances_between_neighbours_ang": [2.91, 2.91, 3.49, 3.49, 3.54, 3.79, 3.79], "each_atom's_nearest_in_the_slab_ang": ["O 2.28, O 2.44", "O 2.15", "O 2.28, O 2.44", "O 2.12", "O 2.12"], "heights_over_the_clean_slab's_highest_atom_but_H_ang": [1.54, 1.39, 1.54, 1.2, 1.2], "largest_move_of_a_slab_atom_but_H_ang": 0.3, "bader_charge_e": 3.07, "atoms'_Hirshfeld_moments_muB": [0.0, 0.0, 0.0, 0.0, 0.0], "moment_of_the_cell_muB": 3.4, "work_function_eV": 3.98, "binding_within_the_cluster_lifted_off_and_frozen_eV": 6.46, "binding_of_that_frozen_cluster_to_the_slab_eV": 8.82, "distance_to_its_periodic_image_ang": 5.6, "atoms_from_its_middle_ang": ["In 0.35 -2.63 0.17", "In 0.77 1.13 0.01", "In -2.58 -0.65 0.17", "In -1.67 2.71 -0.17", "In 3.13 -0.55 -0.17"], "nearest_slab_atoms_ang": ["O -0.87 4.34 -1.26", "O 4.35 0.80 -1.26", "O 1.72 2.54 -1.30", "O 0.73 -4.30 -1.34", "O -4.27 -0.92 -1.34", "O -1.74 -2.57 -1.08", "O -0.63 1.88 -2.53", "O 1.98 0.11 -2.53", "O -1.97 -0.15 -2.45", "O 0.59 -1.88 -2.45", "Ru 2.57 -1.79 -2.59", "Ru -2.62 1.73 -2.59", "Ru -0.01 -0.02 -2.58", "O 4.57 -1.65 -2.52", "O -3.22 3.63 -2.52", "Ru -0.59 -3.47 -2.52", "Ru -3.00 -1.83 -2.52", "Ru 0.46 3.48 -2.52", "Ru 3.06 1.72 -2.52"]}, "heaped": {"shape": "three-dimensional", "raised_atoms": 1, "distances_between_neighbours_ang": [2.92, 3.01, 3.04, 3.3, 3.48, 3.52, 3.64], "each_atom's_nearest_in_the_slab_ang": ["O 2.21, O 2.32, O 2.48", "O 2.14, O 2.43", "O 2.08", "O 4.13", "O 2.12"], "heights_over_the_clean_slab's_highest_atom_but_H_ang": [1.27, 1.11, 1.23, 3.29, 1.22], "largest_move_of_a_slab_atom_but_H_ang": 0.3, "bader_charge_e": 2.87, "atoms'_Hirshfeld_moments_muB": [0.0, 0.0, 0.0, 0.0, 0.0], "moment_of_the_cell_muB": 3.5, "work_function_eV": 3.96, "binding_within_the_cluster_lifted_off_and_frozen_eV": 6.74, "binding_of_that_frozen_cluster_to_the_slab_eV": 7.95, "distance_to_its_periodic_image_ang": 5.3, "atoms_from_its_middle_ang": ["In -1.90 -0.64 -0.35", "In 1.64 -2.45 -0.51", "In 1.34 1.02 -0.40", "In 0.32 -0.78 1.67", "In -1.40 2.85 -0.40"], "nearest_slab_atoms_ang": ["O 2.18 2.58 -1.48", "O -0.44 4.36 -1.54", "O 1.18 -4.29 -1.50", "O -3.86 -0.85 -1.35", "O -1.48 -2.56 -1.60", "O 0.97 -1.89 -2.78", "O -1.63 -0.14 -2.77", "O 2.36 0.10 -2.73", "Ru 3.01 -1.76 -2.85", "O -0.23 1.87 -2.76", "Ru -2.24 1.75 -2.86", "Ru -2.79 -1.75 -2.81", "Ru 0.35 -0.02 -2.85", "O -2.84 3.65 -2.76", "Ru -0.17 -3.49 -2.77", "O 3.55 -3.64 -2.78", "Ru 3.48 1.71 -2.76", "Ru 0.87 3.47 -2.77", "Ru -1.73 5.25 -2.76"]}}, "lone_adatom": {"binding_against_the_free_atom_eV": {"PBEsol": 3.08, "r²SCAN+rVV10": 3.3, "RPBE": 2.58}, "in_PBEsol": {"each_atom's_nearest_in_the_slab_ang": ["O 2.31, O 2.32"], "heights_over_the_clean_slab's_highest_atom_but_H_ang": [1.86], "largest_move_of_a_slab_atom_but_H_ang": 0.12, "bader_charge_e": 0.76, "atoms'_Hirshfeld_moments_muB": [0.0], "moment_of_the_cell_muB": 5.3, "work_function_eV": 4.72}}, "free_atom's_unpaired_electrons": {"PBEsol": 1.0, "r²SCAN+rVV10": 1.0, "RPBE": 1.0}, "clean_slab_in_PBEsol": {"work_function_eV": 5.39}, "other_runs": "Those of the lone adatom, the clean slab and the other references are in this pair's record of two atoms, and each smaller cluster's in its own.", "notes_on_the_results": {"doubts": ["The clean slab is magnetic in PBEsol, r²SCAN+rVV10 and RPBE, which may be an artefact, and the energies there include whatever of that magnetism the metal quenches."]}, "run_times": ["relaxations with a learned potential, and not DFT, 5 runs (113 atoms): 1 to 49 s each on one shared H100.", "search for a cluster's structures on the learned potential PET-MAD-S v1.6.0 (113 atoms): 1,007 s on 8 vCPUs (Intel Xeon).", "search for a cluster's structures on the learned potential PET-OMat-S v1.0.0 (113 atoms): 971 s on 8 vCPUs (AMD EPYC).", "PBEsol points of a first look at a cluster, in the DFT code, 5 runs (113 atoms): 14 to 26 s each on one H100.", "PBEsol points of a first look at a cluster (first steps chosen on PET-MAD-S v1.6.0, corrected to them), in the DFT code, 10 runs (113 atoms): 24 to 36 s each on one H100.", "PBEsol points of a first look at a cluster (first steps chosen on PET-OMat-S v1.0.0, corrected to them), in the DFT code, 7 runs (113 atoms): 20 to 33 s each on one H100.", "PBEsol points that relax a cluster (first steps chosen on PET-OMat-S v1.0.0, corrected to them), in the DFT code, 4 runs (113 atoms): 22 to 32 s each on one H100.", "PBEsol points that relax a cluster, in the DFT code (113 atoms): 26 s on one H100.", "PBEsol points that relax a cluster (first steps chosen on PET-MAD-S v1.6.0, corrected to them), in the DFT code, 2 runs (113 atoms): 41 to 52 s each on one H100.", "PBEsol points that relax a cluster, with the search for lower states (first steps chosen on PET-OMat-S v1.0.0, corrected to them), in the DFT code, 3 runs (113 atoms): 63 to 69 s each on one H100.", "r²SCAN+rVV10 points that relax a cluster, with the search for lower states (first steps chosen on PET-OMat-S v1.0.0, corrected to them), in the DFT code, 2 runs (113 atoms): 81 to 133 s each on one H100.", "RPBE points that relax a cluster, with the search for lower states (first steps chosen on PET-OMat-S v1.0.0, corrected to them), in the DFT code, 2 runs (113 atoms): 74 to 98 s each on one H100.", "PBEsol single points of a cluster lifted off its slab, with the search for lower states, in the DFT code, 2 runs (5 atoms): 10 to 13 s each on one H100."]}